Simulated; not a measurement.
{"material": "I-42d CuPN₂(110) on Fm-3m Ar(111)", "family": "junctions of semiconductors and insulators", "design": {"substrate": "Ar", "film": "CuPN2", "fit": 1}, "method": "One abrupt interface between two stoichiometric slabs in vacuum, at 0 K, with the film strained to the substrate. Indices are on the axes of each space group's standard setting. Each crystal was relaxed beforehand in r²SCAN+rVV10 in VASP. The learned potential PET-MAD ranked its faces and endings, and with D3 chose the arrangement, and but for magnetic metals and some other magnets set the film's thinning and inner displacements and each slab's far face, which DFT holds as they are. r²SCAN+rVV10 in our DFT code (PAW, 480 eV, dipole correction) relaxed up to 6 Å on each side of the interface, and the same atoms of each slab alone, for up to three pairs of endings. The values are those of the pair with the highest work of separation less the cost of its two cuts, which is the potential's less what the bare slabs gain in DFT. Band edges are those of the unstrained bulk crystals in HSE06, plus any spin–orbit shift from r²SCAN in VASP, lined up by the atoms' potentials in each slab's middle, and followed to the interface along any field there.", "check_against_measurements": {"summary": "The valence offsets were compared with published measurements on 103 pairs, whatever face was measured, and the conduction offsets on 40, many of them derived from measured gaps. They were 0.91 and 0.93 eV off (root mean square). Half of the valence offsets were within 0.38 eV, but 19 missed by over 1 eV, and the worst by 3.9 eV. Sorted afterwards, those with a face that is said to be made neutral by a partly filled plane, or with a warning of a field, did no better than predicting no change, and those with a gap of over 6 eV were about 1.2 eV off. The work and the dipole are unchecked. About a fifth of the library was added after this comparison: most of its magnets, ordered alloys and semimetals, every crystal of over 24 atoms, and those with Pr, Nd or a noble gas.", "properties": {"valence offset": {"bar": "missed, with a mean error in a change of 0.92 eV, against a bar of 0.35 and 1.76 for predicting no change", "least_change_taken_as_resolved": "0.95 eV"}, "conduction offset": {"bar": "missed, with a mean error in a change of 0.70 eV, against a bar of 0.35 and 1.42 for predicting no change", "least_change_taken_as_resolved": "0.95 eV"}}}, "known_limit": "Our DFT code often warns that a k-mesh, which is shifted off Γ, lacks the crystal's symmetry. For 107 bulk crystals with that warning, the HSE06 gaps were within 0.1 eV of VASP's. Its effect on the slabs is untested.", "warnings": ["Nothing tests how far the two crystals would react in time, or whether this interface could be grown. Other faces, endings or oxygen contents can give very different values."], "caution": "Some of these results are doubtful; see the notes after them.", "substrate": {"formula": "Ar", "space_group": "Fm-3m", "lattice_lengths_A": [5.176, 5.176, 5.176], "face": "(111)", "cells_in_the_ending": 1, "outer_planes_before_relaxing": "Ar, Ar at 3.0 Å", "hse06_gap_eV": 10.41, "r2scan_rvv10_gap_without_spin_orbit_coupling_eV": 9.53, "spin_orbit_coupling_included": false, "bare_ionisation_energy_eV": 10.9, "bare_electron_affinity_eV": 0.49}, "film": {"formula": "CuPN2", "space_group": "I-42d", "lattice_lengths_A": [4.45, 4.45, 7.667], "face": "(110)", "cells_in_the_ending": 1, "outer_planes_before_relaxing": "CuPN, N at 0.5 Å, CuPN at 1.8 Å, N at 2.1 Å", "on_the_relaxed_bare_face": "each element's outermost atom lies at a depth of 0.0 Å for N, 0.2 Å for Cu and 0.9 Å for P", "note": "The lattice lengths are the unstrained crystal's, and the bare levels the strained film's.", "hse06_gap_eV": 3.29, "r2scan_rvv10_gap_without_spin_orbit_coupling_eV": 2.12, "spin_orbit_coupling_included": true, "bare_ionisation_energy_eV": 6.25, "bare_electron_affinity_eV": 2.96}, "fit": "2 cells of CuPN₂(110) on 4 of Ar(111), with [1-10] along [1-21], in 46.4 Å² and 124 atoms; the film is strained by +0.7% and −4.5% in the plane and +2.4% along its normal", "values": {"valence_offset_eV": 4.9, "conduction_offset_eV": -2.23, "work_of_separation_J_per_m2": 0.17, "shortest_distance_across_A": 3.34, "interface_dipole_eV": 0.24, "alignment": "straddling (type I), with the lower conduction edge in CuPN₂ and the higher valence edge in CuPN₂"}, "standard_errors": {}, "definitions": {"valence_offset_eV": "The film's valence edge less the substrate's.", "conduction_offset_eV": "The film's conduction edge less the substrate's.", "work_of_separation_J_per_m2": "The energy to part the interface into two relaxed slabs, with the film still strained.", "shortest_distance_across_A": "The shortest distance between an atom of the substrate and one of the film.", "interface_dipole_eV": "How far joining raises the film's levels against the substrate's, from where a common vacuum level puts them."}, "search": ["the learned potential PET-MAD, with D3's dispersion, relaxed 32 placings, and has a work of separation of 0.16 J/m² for this one", "CuPN₂ ends, before relaxing and in one cell of its face, in CuPN, N at 0.5 Å, CuPN at 1.8 Å, N at 2.1 Å"], "other_endings": [], "bonding": "shortest distance across 3.34 Å (N–Ar, the film's atom first); contacts within 1.17 times their covalent radii and 0.7 Å of both atoms' shortest: none", "structure": {"cell_A": [[0.0, 6.34, 0.0], [-7.321, 0.0, 0.0], [0.0, 0.0, 53.76]], "symbols": "Ar Ar Ar Ar Ar Ar Ar Ar Ar Ar Ar Ar Ar Ar Ar Ar Ar Ar Ar Ar Ar Ar Ar Ar Ar Ar Ar Ar N Cu P N N Cu P N N Cu P N N Cu P N N Cu P N N Cu P N N Cu P N N Cu P N N Cu P N N Cu P N N Cu P N N Cu P N N Cu P N N Cu P N N Cu P N N Cu P N N Cu P N N Cu P N N Cu P N N Cu P N N Cu P N N Cu P N N Cu P N N Cu P N", "substrate_atoms": 28, "positions_from_the_learned_potential_A": [[-3.69, 6.33, 6.77], [-1.87, 1.04, 9.85], [-3.66, 2.11, 12.99], [-3.66, 0.0, 15.98], [-1.83, 1.06, 18.97], [-3.64, 2.08, 21.98], [-2.87, 0.64, 25.43], [-5.52, 3.16, 6.77], [-3.7, 4.21, 9.85], [-5.49, 5.28, 12.99], [-5.49, 3.17, 15.98], [-3.66, 4.23, 18.97], [-5.55, 5.35, 21.96], [-4.64, 3.75, 24.94], [-0.03, 6.33, 6.77], [-5.53, 1.04, 9.85], [0.0, 2.11, 12.99], [0.0, 0.0, 15.98], [-5.49, 1.06, 18.97], [-0.01, 2.15, 22.21], [-6.38, 0.52, 25.45], [-1.86, 3.16, 6.77], [-0.04, 4.21, 9.85], [-1.83, 5.28, 12.99], [-1.83, 3.17, 15.98], [0.0, 4.23, 18.97], [-1.85, 5.29, 22.24], [-0.97, 3.73, 25.42], [-2.92, 1.23, 46.99], [-2.59, 3.04, 46.68], [-2.49, 0.04, 46.12], [-6.76, 1.69, 46.16], [-4.87, 3.17, 45.08], [-4.09, 1.27, 45.22], [-0.34, 1.38, 44.82], [-4.92, 5.87, 44.53], [-6.74, 1.11, 43.48], [-2.18, 6.14, 43.2], [-2.17, 2.94, 43.21], [-3.1, 1.63, 42.97], [-4.93, 0.04, 41.87], [-0.34, 1.37, 41.63], [-4.0, 1.37, 41.63], [-4.9, 2.69, 41.34], [-3.07, 1.1, 40.3], [-2.17, 2.96, 40.01], [-2.16, 6.12, 40.02], [-6.75, 1.64, 39.74], [-4.93, 3.22, 38.68], [-4.0, 1.37, 38.41], [-0.33, 1.37, 38.4], [-4.9, 5.86, 38.12], [-6.73, 1.1, 37.08], [-2.17, 6.13, 36.78], [-2.16, 2.95, 36.79], [-3.09, 1.64, 36.52], [-4.93, 0.05, 35.46], [-0.34, 1.37, 35.19], [-4.0, 1.37, 35.18], [-4.9, 2.69, 34.89], [-3.07, 1.1, 33.86], [-2.17, 2.95, 33.57], [-2.16, 6.12, 33.56], [-6.76, 1.63, 33.32], [-4.93, 3.21, 32.23], [-4.01, 1.38, 32.0], [-0.34, 1.36, 31.98], [-4.91, 5.87, 31.72], [-6.75, 1.12, 30.66], [-2.26, 6.02, 29.97], [-2.17, 2.96, 30.38], [-3.05, 1.59, 30.11], [-4.93, 0.1, 29.03], [-4.41, 4.63, 28.51], [-4.31, 1.62, 29.06], [-4.74, 2.81, 28.18], [-6.58, 4.4, 46.99], [-6.25, 6.21, 46.68], [-6.15, 3.21, 46.12], [-3.1, 4.86, 46.16], [-1.21, 6.34, 45.08], [-0.43, 4.44, 45.22], [-4.0, 4.55, 44.82], [-1.26, 2.7, 44.53], [-3.08, 4.28, 43.48], [-5.84, 2.97, 43.2], [-5.83, 6.11, 43.21], [-6.76, 4.8, 42.97], [-1.27, 3.21, 41.87], [-4.0, 4.54, 41.63], [-0.33, 4.54, 41.63], [-1.24, 5.86, 41.34], [-6.73, 4.27, 40.3], [-5.83, 6.13, 40.01], [-5.83, 2.95, 40.02], [-3.09, 4.81, 39.74], [-1.26, 0.05, 38.68], [-0.34, 4.54, 38.41], [-4.0, 4.54, 38.4], [-1.24, 2.69, 38.12], [-3.07, 4.27, 37.08], [-5.83, 2.96, 36.78], [-5.83, 6.12, 36.79], [-6.75, 4.81, 36.52], [-1.26, 3.22, 35.46], [-4.0, 4.54, 35.19], [-0.33, 4.54, 35.18], [-1.24, 5.86, 34.89], [-6.73, 4.27, 33.86], [-5.83, 6.12, 33.57], [-5.82, 2.95, 33.56], [-3.09, 4.8, 33.33], [-1.27, 0.04, 32.22], [-0.35, 4.55, 32.0], [-4.0, 4.53, 31.98], [-1.25, 2.7, 31.72], [-3.09, 4.29, 30.66], [-5.93, 2.85, 29.96], [-5.82, 6.13, 30.38], [-6.7, 4.75, 30.12], [-1.27, 3.28, 29.03], [-0.76, 1.46, 28.53], [-0.65, 4.8, 29.07], [-1.08, 5.99, 28.2]], "relaxed_positions_A": [[-3.69, 6.33, 6.77], [-1.87, 1.04, 9.85], [-3.66, 2.11, 12.99], [-3.66, 0.0, 15.98], [-1.83, 1.06, 18.97], [-3.65, 2.1, 22.0], [-2.88, 0.63, 25.46], [-5.52, 3.16, 6.77], [-3.7, 4.21, 9.85], [-5.49, 5.28, 12.99], [-5.49, 3.17, 15.98], [-3.66, 4.23, 18.97], [-5.55, 5.35, 21.97], [-4.61, 3.79, 24.96], [-0.03, 6.33, 6.77], [-5.53, 1.04, 9.85], [0.0, 2.11, 12.99], [0.0, 0.0, 15.98], [-5.49, 1.06, 18.97], [0.0, 2.16, 22.2], [-6.43, 0.57, 25.47], [-1.86, 3.16, 6.77], [-0.04, 4.21, 9.85], [-1.83, 5.28, 12.99], [-1.83, 3.17, 15.98], [0.0, 4.23, 18.97], [-1.88, 5.3, 22.21], [-0.95, 3.72, 25.48], [-2.92, 1.22, 47.0], [-2.59, 3.04, 46.69], [-2.49, 0.03, 46.12], [-6.75, 1.68, 46.16], [-4.87, 3.16, 45.08], [-4.09, 1.26, 45.22], [-0.34, 1.37, 44.82], [-4.92, 5.86, 44.54], [-6.74, 1.11, 43.48], [-2.18, 6.13, 43.2], [-2.17, 2.94, 43.21], [-3.1, 1.62, 42.97], [-4.93, 0.04, 41.87], [-0.34, 1.37, 41.64], [-3.99, 1.36, 41.63], [-4.9, 2.68, 41.34], [-3.07, 1.1, 40.3], [-2.17, 2.95, 40.01], [-2.16, 6.11, 40.02], [-6.75, 1.63, 39.74], [-4.92, 3.22, 38.68], [-4.0, 1.37, 38.41], [-0.33, 1.36, 38.41], [-4.9, 5.85, 38.12], [-6.73, 1.1, 37.08], [-2.17, 6.12, 36.79], [-2.16, 2.94, 36.8], [-3.09, 1.63, 36.52], [-4.92, 0.05, 35.46], [-0.34, 1.37, 35.19], [-3.99, 1.36, 35.18], [-4.9, 2.68, 34.9], [-3.07, 1.1, 33.86], [-2.16, 2.94, 33.56], [-2.16, 6.11, 33.57], [-6.75, 1.62, 33.32], [-4.93, 3.2, 32.22], [-4.02, 1.37, 32.0], [-0.33, 1.34, 31.97], [-4.89, 5.85, 31.68], [-6.73, 1.1, 30.65], [-2.24, 6.02, 29.98], [-2.16, 2.95, 30.35], [-3.03, 1.58, 30.07], [-4.93, 0.1, 28.99], [-4.45, 4.65, 28.38], [-4.33, 1.62, 29.05], [-4.76, 2.83, 28.16], [-6.58, 4.39, 47.0], [-6.25, 6.21, 46.69], [-6.15, 3.2, 46.12], [-3.09, 4.85, 46.16], [-1.21, 6.33, 45.08], [-0.43, 4.43, 45.22], [-4.0, 4.54, 44.82], [-1.26, 2.69, 44.54], [-3.07, 4.28, 43.48], [-5.84, 2.96, 43.2], [-5.83, 6.11, 43.21], [-6.76, 4.79, 42.97], [-1.27, 3.21, 41.87], [-4.0, 4.54, 41.64], [-0.33, 4.53, 41.63], [-1.24, 5.85, 41.34], [-6.73, 4.27, 40.3], [-5.83, 6.12, 40.01], [-5.82, 2.94, 40.02], [-3.09, 4.8, 39.74], [-1.26, 0.05, 38.68], [-0.34, 4.54, 38.41], [-3.99, 4.53, 38.41], [-1.24, 2.68, 38.12], [-3.07, 4.27, 37.08], [-5.83, 2.95, 36.79], [-5.82, 6.11, 36.8], [-6.75, 4.8, 36.52], [-1.26, 3.22, 35.46], [-4.0, 4.54, 35.19], [-0.33, 4.53, 35.18], [-1.24, 5.85, 34.9], [-6.73, 4.27, 33.86], [-5.82, 6.11, 33.56], [-5.82, 2.94, 33.57], [-3.09, 4.79, 33.32], [-1.27, 0.03, 32.22], [-0.36, 4.54, 32.0], [-3.99, 4.51, 31.97], [-1.23, 2.68, 31.68], [-3.08, 4.27, 30.65], [-5.9, 2.85, 29.97], [-5.81, 6.12, 30.35], [-6.69, 4.75, 30.07], [-1.27, 3.27, 29.0], [-0.79, 1.49, 28.39], [-0.67, 4.8, 29.06], [-1.1, 6.0, 28.18]], "largest_force_eV_per_A": 0.033}, "notes_on_the_results": {"warnings": ["Alone, the slab of Ar has rearranged, moving an atom of Ar by 2.1 Å. Its bare levels are that slab's, and the work is measured against it."]}, "run_times": ["structure search with the learned potential PET-MAD and D3 (124 atoms): 496 s on 16 vCPUs (AMD EPYC).", "r²SCAN+rVV10 potentials and edges of a bulk crystal in our DFT code, 2 runs (1 to 8 atoms): 6 to 9 s each on 16 vCPUs (AMD EPYC, Intel Xeon).", "HSE06 band edges of a bulk crystal in our DFT code, 2 runs (1 to 8 atoms): 5 to 8 s each on 16 vCPUs (AMD EPYC).", "r²SCAN+rVV10 relaxation of a slab in our DFT code, 3 runs (28 to 124 atoms): 22 to 173 s each on 16 vCPUs (AMD EPYC, Intel Xeon).", "r²SCAN+rVV10 single point of a slab in our DFT code, 3 runs (28 to 124 atoms): 12 to 136 s each on 16 vCPUs (AMD EPYC)."]}